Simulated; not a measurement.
{"film": "amorphous Sn–Zn oxide (Sn:Zn = 2:1)", "defect": "an oxygen vacancy", "series": "Oxygen vacancies in amorphous Sn–Zn oxide (Sn:Zn = 2:1), from site to site", "method": "Plane-wave PAW DFT in our DFT code, at the one k-point (¼, ¼, ¼) and at the film's own fixed lattice. r²SCAN found the structures, with the middle of a smooth cutoff at 330 eV in the searches and then at 540 eV. HSE06, DD-PBE0 and HISS are single points at those structures, at 510 eV. DD-PBE0 has 1/ε∞ = 0.261 of exact exchange, by the film's calculated ε∞, and HISS is a double range-separated hybrid. An even number of electrons was relaxed without spin, and then tested for a lower magnetic state in r²SCAN, but in the hybrids only at saddles with a narrow gap. \"HSE06, relaxed\" is no single point, but has each structure converged again in HSE06. At each charge DFT relaxed starting structures about the site, and for a full shell that stayed there a learned potential proposed more. The lowest form at the site was taken, which needn't be the lowest in the cell. Where hops were searched, it then settled, step by step, into any lower minimum that it reaches with its electrons kept, either over less than 0.2 eV or, if that minimum is no hop away, by a way no higher than its lowest hop. Values are for the settled form unless they say otherwise. A vacancy lies at that O site of the perfect film which is left over when all O are matched to those by the least movement, so it can move while trapped electrons stay on some of the same metals. An ionised one often settles at another site, and its main level then includes that move. Annealing, which wasn't done, would let an ionised one find lower sites and the glass close up further about it, and so raise its levels. Where no other start held two electrons, some moved metals or an O by 1 to 3 Å to make room for them, and how fast such a form arises is unknown. A hop moves an O or H by over 1.5 Å to another site, or changes what an H is bonded to. It keeps any trapped electrons at every minimum and saddle on its way, and in r²SCAN has a barrier back of at least 0.15 eV. Its barrier is r²SCAN's highest saddle over the start, with no zero-point energy or correction for images. Where it has several, those within 0.1 eV of that one were tested too, and some lower ones, as where its prefactor is large. Its rate adds the waiting time over any of them that lengthens the wait by a quarter or more in some method. An untested one may still be the slowest. A rate is along that one way, and counts no time in any minimum but the start. A hop's end may fall further. A single hop may be undone, so these aren't the activation energies of diffusion. Climbing-image nudged elastic bands (NEBs) ran towards the likeliest neighbouring minima. A saddle was sought at each hump, and any that converged was relaxed down both sides, until saddles, or NEBs with no hump, joined the two ends, or a few rounds had run. The lowest hops found are given, with each sort of end in turn. Rates are from harmonic transition-state theory with quantum modes and no thermal expansion, times Skodje and Truhlar's tunnelling factor for a parabolic barrier. A prefactor is one saddle's rate divided by exp(−barrier/kT), so it includes the zero-point energy, which the barrier leaves out. Every method's rate has r²SCAN's prefactor, in which any other mode within 15 cm⁻¹ of zero counts as 15. The modes are the whole cell's, at the lower cutoff. Structures and charges are r²SCAN's. A metal counts as bonded to O and to H within 2.6 and 2.35 Å for Sn and 2.5 and 2.25 Å for Zn. A bond to O is broken or made if it passes that by 0.15 Å on both sides. Coordinates are in Å from the O, the vacant site, the H or the middle of two H.", "film's_making": "The film is modelled by 6 cubic and periodic cells of 152 atoms, with no surface and no hydrogen of their own. They're fully oxidised (Sn at +4, Zn at +2), so no cation dopes them, and they have no carriers. A learned potential cooled each from a melt, at 30 K/ps from 1,900 to 700 K, at no pressure. Its cations began mixed at random, and cells so small can't show whether they would separate. r²SCAN relaxed the cells to zero pressure, though a cube keeps a shear stress, mostly of 1 to 2 GPa, and aged them: it put a vacancy (neutral, and +2) or a proton at each O, or a hydride beside each metal atom, relaxed, undid that and relaxed again, and kept forms that were over 0.04 eV lower with no O–O or metal–metal bond. A wider search can still find lower ones. A sputtered or ALD film isn't made so, and its structure may differ.", "known_errors": "A random sample of defects was repeated, across some tens of amorphous oxides of In or Sn with various other cations. At the same structures, 55 r²SCAN barriers differed in VASP by 0.04 eV (root mean square; 5% of their mean). Against the RPA at the same structures, 227 barriers differed by 14% of their mean in r²SCAN, 8% in HSE06, 7% in DD-PBE0 and 18% in HISS (root mean squares). On average r²SCAN's were 7% lower, and HISS's 7% higher. The following tests are of the same methods in amorphous In–Ga–Zn oxides, and not in this film. At 34 sites r²SCAN's search was repeated with twice the effort and another seed. Of their 50 lowest barriers, 37 stayed within 0.05 eV. The rest moved by a median of 24%, and three several-fold, mostly as the defect began in another form. At the full cutoff and with opposite finite differences, 12 hops' r²SCAN prefactors moved by 0.08 of a decade (root mean square; 20%), but the harmonic approximation itself wasn't tested. Converged again in cells eight times as large, in r²SCAN at the lower cutoff, 61 barriers moved by 0.10 eV (root mean square; 12% of their mean), and most where the defect rearranges the film widely. Nine more had saddles whose filled level lay over r²SCAN's conduction edge or within 0.3 eV of it, and at least four of those ionised. Even with their electrons kept at the defect, the nine fell by 25% on average (17% in HSE06 at those structures), and two by over 75%. ", "lab_check": "Nothing that this method gives for defects in this film has been checked against measurements. Against six measured amorphous oxides with Sn or Mg, HSE06's gaps were on average 31% too narrow, and HISS's and DD-PBE0's 12 and 15% off (root mean squares). What follows is of the same method in oxides of In, Ga and Zn alone. We found no measured barrier or rate that is known to be this defect's, so these values are unchecked. Models of films' anneals and transistors' drift that were built on like calculations have missed their tests against measurements.", "cell": {"atoms": "Sn38 Zn19 O95", "side_Å": 12.52, "film's_density_g/cm³": 6.33}, "site": "cell 2, site 141 (SnZn3), an O that was chosen at random, apart from its cell's others", "charges": [{"charge": "+2", "start": {"vacant_O_site_in_the_perfect_film": {"its_metals_(and_how_many_O_each_has)": "Zn at 1.90 Å (4 O), Zn at 1.97 Å (5 O), Zn at 2.02 Å (4 O), Sn at 2.21 Å (6 O)", "Bader_charge_e": -1.27, "electron's_potential_energy_over_the_mean_at_O_eV": -0.01}}, "search": "13 relaxations at neighbouring places, 23 NEBs and 30 saddles", "hops": [{"hop": "the vacancy moves", "saddles_on_the_way": 3, "at_the_highest": "a rearrangement on the way", "film's_change": {"furthest_move": "Zn by 2.46 Å", "move_over_0.5_Å": "3 Zn, 2 O and 1 Sn", "bonds_broken": "3 Sn–O and 5 Zn–O", "bonds_made": "8 Zn–O"}, "saddle": {"its_unstable_mode_moves_most": "Zn", "moving_O's_metals": "Zn at 1.89 Å (3 O), Sn at 2.02 Å (6 O), Sn at 2.27 Å (6 O)", "atoms_within_3.5_Å_of_the_moving_O_xyz": "O 0.00 0.00 0.00; Zn -1.29 -0.72 -1.17; Sn -0.47 0.12 1.97; Sn 2.20 0.55 0.07; O -1.36 1.89 1.41; O 1.45 0.82 2.16; O -0.08 -1.96 1.94; O -0.30 -2.53 -1.09; O 0.52 2.70 -0.57; Zn -1.38 2.43 -0.43; O 1.96 0.90 -1.90; O 2.50 -1.30 0.75; Sn 1.22 -2.82 0.54; O -0.96 1.73 -2.58", "imaginary_wavenumber_cm⁻¹": 68}, "end": {"metals_about_the_emptied_site": "Sn3Zn"}, "end_over_the_start_eV": {"r²SCAN": 0.03, "HSE06": 0.04, "DD-PBE0": 0.04, "HISS": 0.07}, "barrier_eV": {"r²SCAN": 0.58, "HSE06": 0.56, "DD-PBE0": 0.57, "HISS": 0.64, "HSE06, relaxed": 0.58}, "barrier's_range_across_methods": {"eV": 0.08, "percent_of_their_mean": 13}, "zero-point_change_eV": -0.02, "rates": {"100 °C": {"prefactor_THz": 1.6, "log10_of_the_rate_per_second": {"r²SCAN": 4.3, "HSE06": 4.6, "DD-PBE0": 4.5, "HISS": 3.6, "HSE06, relaxed": 4.4}, "range_in_decades": 1.0}, "250 °C": {"prefactor_THz": 1.4, "log10_of_the_rate_per_second": {"r²SCAN": 6.5, "HSE06": 6.7, "DD-PBE0": 6.6, "HISS": 6.0, "HSE06, relaxed": 6.6}, "range_in_decades": 0.7}, "400 °C": {"prefactor_THz": 1.3, "log10_of_the_rate_per_second": {"r²SCAN": 7.8, "HSE06": 7.9, "DD-PBE0": 7.9, "HISS": 7.3, "HSE06, relaxed": 7.8}, "range_in_decades": 0.6}}, "notes": ["At the end, relaxing in HSE06 led to another structure, with a move of 0.9 Å, so that has no value."]}, {"hop": "the vacancy moves", "saddles_on_the_way": 1, "film's_change": {"furthest_move": "O by 1.80 Å", "move_over_0.5_Å": "3 O and 1 Zn", "bonds_broken": "3 Sn–O and 3 Zn–O", "bonds_made": "1 Sn–O and 2 Zn–O"}, "saddle": {"its_unstable_mode_moves_most": "O", "moving_O's_metals": "Zn at 1.83 Å (4 O), Sn at 1.94 Å (5 O)", "atoms_within_3.5_Å_of_the_moving_O_xyz": "O 0.00 0.00 0.00; Zn 0.15 1.39 -1.18; Sn 1.16 -1.15 1.04; O -0.32 -1.25 2.40; O 2.23 -1.63 -0.68; Zn 1.62 -0.81 -2.28; O 2.08 1.41 -1.54; O -1.59 2.22 1.54; Sn 0.33 2.40 2.15; O -0.59 3.07 -1.16; O 2.26 2.27 1.30; O 3.04 -0.54 1.60", "imaginary_wavenumber_cm⁻¹": 126}, "end": {"metals_about_the_emptied_site": "Sn2Zn"}, "end_over_the_start_eV": {"r²SCAN": 0.37, "HSE06": 0.26, "DD-PBE0": 0.26, "HISS": 0.24, "HSE06, relaxed": 0.24}, "barrier_eV": {"r²SCAN": 0.73, "HSE06": 0.67, "DD-PBE0": 0.67, "HISS": 0.7, "HSE06, relaxed": 0.61}, "barrier's_range_across_methods": {"eV": 0.12, "percent_of_their_mean": 18}, "zero-point_change_eV": 0.0, "rates": {"100 °C": {"prefactor_THz": 7.8, "log10_of_the_rate_per_second": {"r²SCAN": 3.0, "HSE06": 3.9, "DD-PBE0": 3.8, "HISS": 3.5, "HSE06, relaxed": 4.7}, "range_in_decades": 1.7}, "250 °C": {"prefactor_THz": 8.4, "log10_of_the_rate_per_second": {"r²SCAN": 5.9, "HSE06": 6.5, "DD-PBE0": 6.4, "HISS": 6.2, "HSE06, relaxed": 7.1}, "range_in_decades": 1.2}, "400 °C": {"prefactor_THz": 8.7, "log10_of_the_rate_per_second": {"r²SCAN": 7.5, "HSE06": 8.0, "DD-PBE0": 7.9, "HISS": 7.7, "HSE06, relaxed": 8.4}, "range_in_decades": 0.9}}}, {"hop": "the vacancy moves", "saddles_on_the_way": 4, "film's_change": {"furthest_move": "O by 3.01 Å", "move_over_0.5_Å": "4 O, 4 Zn and 2 Sn", "bonds_broken": "6 Sn–O and 4 Zn–O", "bonds_made": "3 Sn–O and 8 Zn–O"}, "saddle": {"its_unstable_mode_moves_most": "O", "moving_O's_metals": "Zn at 2.02 Å (4 O), Sn at 2.11 Å (5 O), Sn at 2.13 Å (6 O)", "atoms_within_3.5_Å_of_the_moving_O_xyz": "O 0.00 0.00 0.00; Zn -0.80 -0.41 1.81; Sn -1.81 0.62 -0.89; Sn 2.10 -0.06 -0.37; O 2.09 1.04 1.35; O -2.23 0.94 1.34; O 1.71 1.91 -1.03; O -2.48 -1.17 -0.47; Sn 0.96 2.68 0.64; Sn -1.25 -2.66 -0.11; O -0.87 1.07 -2.61; O 2.09 -0.86 -2.19; O -0.71 -2.41 1.90; O 0.31 -0.14 3.32; O 2.80 -1.77 0.47", "imaginary_wavenumber_cm⁻¹": 98}, "end": {"metals_about_the_emptied_site": "Sn3Zn"}, "end_over_the_start_eV": {"r²SCAN": 0.3, "HSE06": 0.08, "DD-PBE0": 0.06, "HISS": -0.16, "HSE06, relaxed": 0.08}, "barrier_eV": {"r²SCAN": 1.37, "HSE06": 1.23, "DD-PBE0": 1.24, "HISS": 1.21, "HSE06, relaxed": 1.22}, "barrier's_range_across_methods": {"eV": 0.16, "percent_of_their_mean": 13}, "zero-point_change_eV": 0.02, "other_saddles_that_slow_it": [{"over_r²SCAN's_highest_eV": {"r²SCAN": -0.1, "HSE06": 0.02, "DD-PBE0": 0.02, "HISS": 0.13}, "imaginary_wavenumber_cm⁻¹": 97, "zero-point_change_eV": -0.04, "prefactor_THz": {"100 °C": 23.0, "250 °C": 22.0, "400 °C": 21.0}}], "rates": {"100 °C": {"prefactor_THz": 0.78, "log10_of_the_rate_per_second": {"r²SCAN": -6.7, "HSE06": -4.8, "DD-PBE0": -4.9, "HISS": -4.9, "HSE06, relaxed": -4.6}, "range_in_decades": 2.0}, "250 °C": {"prefactor_THz": 0.89, "log10_of_the_rate_per_second": {"r²SCAN": -1.3, "HSE06": 0.0, "DD-PBE0": 0.0, "HISS": 0.1, "HSE06, relaxed": 0.2}, "range_in_decades": 1.5}, "400 °C": {"prefactor_THz": 0.94, "log10_of_the_rate_per_second": {"r²SCAN": 1.7, "HSE06": 2.7, "DD-PBE0": 2.7, "HISS": 2.8, "HSE06, relaxed": 2.8}, "range_in_decades": 1.1}}, "notes": ["Its rates count the other saddle given too, while the barrier and the prefactor beside them are those of r²SCAN's highest alone. A height over it is from single points at both saddles, as the search left them, with spin tested only at a narrow gap. Relaxed HSE06 takes HSE06's."]}], "notes": ["The search also has a saddle that r²SCAN converged from a structure to which HSE06 had carried a higher one."]}, {"charge": "0", "start": {"vacant_O_site_in_the_perfect_film": {"its_metals_(and_how_many_O_each_has)": "Zn at 1.90 Å (4 O), Zn at 1.97 Å (5 O), Zn at 2.02 Å (4 O), Sn at 2.21 Å (6 O)", "Bader_charge_e": -1.27, "electron's_potential_energy_over_the_mean_at_O_eV": -0.01}, "trapped_electrons": {"of_the_highest_filled_level": "Zn with 3 O has 20% (and gains 0.47 e), Zn with 3 O has 16% (and gains 0.48 e), Zn with 3 O has 13% (and gains 0.28 e)", "closest_of_those_metals": "Zn–Zn at 2.41 Å, against 2.96 in the perfect film"}}, "search": "14 relaxations at neighbouring places, 12 NEBs and 15 saddles", "ionising": "It can give electrons to the conduction band. In r²SCAN the lowest such way found has its top 0.52 eV over the start. That is only an upper bound, and has no rate, since the band lies well over its true edge at this k-point.", "hops": "None with a converged saddle and its electrons trapped all the way was found within about 3.5 eV, which doesn't show that there is none.", "notes": ["The search went on past any minimum in which its electrons stayed on the same two metals, or in the same lone pair of a Sn, Sb or Ge, and counted that as its own site."]}], "note_on_the_runs": "A run of rough relaxations has up to four, with the time of all and the steps of the longest.", "run_times": ["rough r²SCAN relaxations of a search, in our DFT code, 8 runs (151 atoms): 207 to 1,414 s each on 4 vCPUs (AMD EPYC, Intel Xeon).", "rough r²SCAN bands, with their saddles and descents, in our DFT code, 35 runs (151 atoms): 130 to 5,841 s each on 4 vCPUs (AMD EPYC, Intel Xeon).", "r²SCAN saddle search and single point, in our DFT code, 5 runs (151 atoms): 166 to 678 s each on 8 vCPUs (AMD EPYC, Intel Xeon).", "HSE06 saddle search and single point, in our DFT code, 3 runs (151 atoms): 583 to 1,981 s each on 16 vCPUs (AMD EPYC, Intel Xeon).", "a rough r²SCAN saddle and its descents, in our DFT code (151 atoms): 519 s on 4 vCPUs (AMD EPYC).", "single points in HSE06, DD-PBE0, HISS, with the search for lower states, in our DFT code, 5 runs (151 atoms): 528 to 1,185 s each on 16 vCPUs (AMD EPYC, Intel Xeon).", "r²SCAN relaxation and single point, in our DFT code, 3 runs (151 atoms): 384 to 504 s each on 8 vCPUs (Intel Xeon).", "HSE06 relaxation and single point, in our DFT code, 3 runs (151 atoms): 453 to 768 s each on 16 vCPUs (AMD EPYC, Intel Xeon).", "the whole cell's rough r²SCAN force constants, by finite differences, in our DFT code, 5 runs (151 atoms): 132 to 164 s each on one H100.", "single points in HSE06, DD-PBE0, HISS, with the search for lower states, in our DFT code (151 atoms): 34 s on one H100.", "HSE06 saddle search and single point, in our DFT code (151 atoms): 55 s on one H100.", "single points in r²SCAN, HSE06, DD-PBE0, HISS, with the search for lower states, in our DFT code, 2 runs (151 atoms): 36 to 39 s each on one H100."]}